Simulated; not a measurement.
{"reaction": "TiBr4 + HCl → TiBr3Cl + HBr", "what": "Protolysis in the gas: the Cl of HCl takes the place of Br on Ti, and that leaves with its H.", "about": "One reaction of two uncharged molecules in the gas. The first is a precursor for atomic layer or chemical vapour deposition, a fragment of one or the product of its earlier exchanges, and the other a co-reactant, etchant, by-product or radical that it may meet. Such reactions run where doses overlap, and are only analogues of those on a surface. The reaction was listed by rule, so the same pair may react faster in another way, and its molecules may never have been made. Each is taken as a monomer, though some, such as BH3 and many of Al's, dimerise. Formulas show which atoms are joined, and no multiple bonds.", "method": {"program": "PySCF 2.15.1, in Gaussian basis sets with density fitting. Elements beyond Kr have scalar-relativistic core potentials, and lighter ones no relativity.", "search": "The learned potential OrbMol-v2 searched each molecule's shapes, conformers and spins. It sought the path from random guesses with the bonds half made, and by drawing the free molecules together, and followed each saddle down on both sides. Isomers of one complex are taken to interconvert freely.", "structures": "The lowest few forms of each molecule and the lowest path's saddles were relaxed in ωB97X-D3(BJ), in def2-TZVP with def2-SVP on C and H. So were that path's intermediates, and the reactants' complex and the deepest one where the potential binds them by over 34 kJ/mol, in one whole spin. That functional also gave the harmonic vibrations (by finite differences), the dipoles, the Mayer bond orders and the Hirshfeld charges, whose free atoms are spherical, spin-restricted Hartree–Fock ones.", "energies": "Single points on those structures in def2-TZVPD, with no counterpoise correction. ωB97M-V is the main method, and each molecule has the spin that is lowest in it. Open shells are unrestricted, and so is a singlet saddle, pair's complex or molecule with a partly filled d shell, where ωB97X-D3(BJ) finds that lower. Those states were tested for stability only in that functional, from which the others start. The d⁰ molecules of Cr, Ru and Os were tested too, unless a doubt says otherwise, but are taken as open shells only where all four functionals prefer that by 8 kJ/mol or more, since exact exchange favours it. Other singlet molecules are restricted and untested. r²SCAN has no exact exchange, and usually puts barriers too low. Spin–orbit coupling is left out, but for the levels of free O, OH and halogen atoms, which are from separate first-order PBE0 runs in our DFT code.", "CCSD(T)": "On restricted Hartree–Fock orbitals with a frozen core, in def2-TZVPP, plus MP2's change on going to def2-QZVPP. It isn't extrapolated to a complete basis. Transition metals' outer s and p shells, and the d shells of Ga to Br and In to I, are correlated in these valence bases with no counterpoise correction, which overbinds their saddles and complexes (by up to 26 kJ/mol, or 39%, in a few tests in MP2).", "thermal_terms": "Ideal gases at 1 bar, of rigid rotors with unscaled harmonic vibrations, each in one conformer. The entropy of modes under about 100 cm⁻¹ is damped by Grimme's formula. All the methods share these terms.", "rates": "Transition-state theory from the free reactants over each saddle, with Eckart's tunnelling. That is in series with their meeting, as hard spheres 5 Å across, and with the products' parting, by detailed balance with such a meeting (or for a single product, with its falling apart at kT/h). They're forward rates, in the limit of high pressure, with any complex in a steady state. An error of 10 kJ/mol changes one eightfold at 300 °C. The shared entropies' error can be tenfold too, and isn't in the spread."}, "known_errors": ["Against measurements on small molecules, ωB97M-V missed three of our five marks. Its reaction enthalpies are off by 7 kJ/mol on average (8%) in 27 cases with no transition metal, which passed, and by 20 (24%) in 14 with one, which missed. Its 16 rates of abstraction are off threefold on average, which passed. Its 12 other rates are off twentyfold, and their changes between like cases by 106%, which missed. The worst are its only two of transition metals: Ti(NMe2)4 with NH3 is ten million times too slow, for no known reason, and Fe(CO)4 with H2, which changes spin, 20,000 times too fast. Its 20 activation energies are off by 7 kJ/mol (42%), which missed. In that order CCSD(T), which lacks that Ti case, is off by 6%, 16%, elevenfold, eightfold and 21%. Four more cases have no calculated rate. Nearly all the rates are of silanes and germanes, and none is of Mo, W, Ru, Rh or Ir, nor of an exchange between centres, a silylation, an addition to an oxo or a transfer of O.", "In 47 random cases with a rate, most of them small, a separate search from other random starts gave one over ten times higher in 1 (2%), by 300,000 times, and over ten times lower in 2.", "DFT refines only the potential's lowest saddle for a stage, unless that fails. "], "molecules": {"TiBr4": {"spin": "singlet", "reacting_bonds": ["Ti–Br 2.30 Å, order 1.24"], "dipole_D": 0.0, "symmetry_number": 12}, "HCl": {"spin": "singlet", "reacting_bonds": ["H–Cl 1.28 Å, order 0.99"], "dipole_D": 1.26, "symmetry_number": 1}, "TiBr3Cl": {"spin": "singlet", "reacting_bonds": ["Ti–Cl 2.15 Å, order 1.23"], "dipole_D": 0.17, "symmetry_number": 3}, "HBr": {"spin": "singlet", "reacting_bonds": ["H–Br 1.42 Å, order 0.99"], "dipole_D": 0.95, "symmetry_number": 1}}, "reaction_enthalpy_at_298_K_kJ_mol": {"ωB97M-V": -1.2, "PW6B95-D3(BJ)": 1.7, "PBE0-D3(BJ)": 1.4, "r²SCAN-D4": -0.2, "CCSD(T)": 3.9, "range": "5.1 kJ/mol, of values near zero", "signs": "too near zero to tell"}, "of_which_zero_point_kJ_mol": -0.7, "reaction_entropy_at_298_K_J_mol_K": 15.2, "ωB97M-V_reaction_free_energy_at_1_bar_kJ_mol": {"100 °C": -7.1, "200 °C": -8.9, "300 °C": -10.8, "400 °C": -12.7}, "paths": [{"whole_spin": "singlet", "tries": 192, "path": "The lowest found. A lower one may exist.", "stages": [{"saddle_between": "the reactants' complex and the products' complex, by descents in DFT", "imaginary_mode_cm-1": "479i", "enthalpy_over_the_free_reactants_at_298_K_kJ_mol": {"ωB97M-V": 59.8, "PW6B95-D3(BJ)": 51.4, "PBE0-D3(BJ)": 42.4, "r²SCAN-D4": 39.7, "CCSD(T)": 60.3, "range": "20.6 kJ/mol, 41% of their mean size", "signs": "agree"}, "of_which_zero_point_kJ_mol": -4.0, "entropy_at_298_K_J_mol_K": -122.2, "parting": ["Ti–Br 2.64 Å, order 0.66", "H–Cl 1.54 Å, order 0.45"], "forming": ["Ti–Cl 2.43 Å, order 0.70", "H–Br 1.68 Å, order 0.46"], "charge_on_the_first_reactants_atoms_e": -0.04, "structure_Å": "Ti 0.00 0.00 0.00; Br 0.01 2.22 1.42; Br -2.06 0.59 -0.85; Br -0.06 -2.27 -0.50; Br 1.64 0.72 -1.43; Cl 0.74 -0.67 2.21; H 0.52 0.86 2.27"}]}], "rates": {"°C": [100, 200, 300, 400], "log10_rate_constant_cm3_per_molecule_and_s": {"ωB97M-V": [-21.1, -19.2, -17.9, -16.9], "PW6B95-D3(BJ)": [-19.9, -18.2, -17.1, -16.2], "PBE0-D3(BJ)": [-18.7, -17.2, -16.3, -15.5], "r²SCAN-D4": [-18.3, -16.9, -16.0, -15.3], "CCSD(T)": [-21.2, -19.2, -17.9, -16.9], "range": [2.9, 2.3, 1.9, 1.6]}, "ωB97M-V_log10_chance_per_collision": [-11.7, -9.8, -8.5, -7.6], "ωB97M-V_limited_at_300_°C_by": "a saddle", "ωB97M-V_tunnelling_factor_at_the_highest_saddle": [1.2, 1.1, 1.1, 1.0]}, "run_times": ["search over shapes, conformers and spins, with the learned potential OrbMol-v2, 4 runs (2 to 5 atoms): 10 to 21 s each on 4 vCPUs (AMD EPYC, Intel Xeon).", "ωB97X-D3(BJ) relaxations and vibrations, and single points in four functionals, in PySCF, 2 runs (5 atoms): 336 to 581 s each on 8 vCPUs (AMD EPYC).", "ωB97X-D3(BJ) relaxations and vibrations, and single points in four functionals, in PySCF, 2 runs (2 atoms): 8 to 10 s each on 4 vCPUs (AMD EPYC).", "search for a reaction's path, with the learned potential OrbMol-v2, 2 runs (7 atoms): 128 to 211 s each on 16 vCPUs (AMD EPYC).", "ωB97X-D3(BJ) saddle search and vibrations, and single points in four functionals, in PySCF (7 atoms): 3,502 s on 8 vCPUs (AMD EPYC).", "CCSD(T) in a triple-zeta basis, and MP2 in that and a quadruple-zeta one, in PySCF (7 atoms): 2,369 s on 32 vCPUs (Intel Xeon).", "CCSD(T) in a triple-zeta basis, and MP2 in that and a quadruple-zeta one, in PySCF, 2 runs (5 atoms): 843 to 996 s each on 16 vCPUs (AMD EPYC, Intel Xeon).", "CCSD(T) in a triple-zeta basis, and MP2 in that and a quadruple-zeta one, in PySCF, 2 runs (2 atoms): 4 to 6 s each on 4 vCPUs (AMD EPYC)."]}